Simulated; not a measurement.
{"material": "Fm-3m ScSb(100) on F-43m AlP(110)", "family": "metals on semiconductors and insulators", "design": {"substrate": "AlP", "film": "ScSb", "fit": 1}, "method": "One abrupt interface between two stoichiometric slabs in vacuum, at 0 K, with the film strained to the substrate. Indices are on the axes of each space group's standard setting. Each crystal was relaxed beforehand in r²SCAN+rVV10 in VASP. The learned potential PET-MAD ranked its faces and endings, and with D3 chose the arrangement, and but for magnetic metals and some other magnets set the film's thinning and inner displacements and each slab's far face, which DFT holds as they are. r²SCAN+rVV10 in our DFT code (PAW, 480 eV, dipole correction) relaxed up to 6 Å on each side of the interface, and the same atoms of each slab alone, for up to three pairs of endings. The values are those of the pair with the highest work of separation less the cost of its two cuts, which is the potential's less what the bare slabs gain in DFT. Band edges are those of the unstrained bulk crystals in HSE06, plus any spin–orbit shift from r²SCAN in VASP, lined up by the atoms' potentials in each slab's middle, and followed to the interface along any field there.", "check_against_measurements": {"summary": "The barriers were compared with published measurements on 249 pairs, whatever face was measured and with a pair's two barriers related by its measured gap, and were 0.45 eV off for electrons and 0.53 for holes (root mean square), with the largest misses on wide gaps. Their differences between two substrates under one metal beat predicting none, though for electrons only narrowly without the gaps of over 5 eV, but those between two metals on one substrate didn't: they were 0.44 eV off against 0.38, though 70% of those measured at 0.2 eV or more had the right sign. The works were compared with those of 62 pairs, mostly from liquid drops on ceramics or glass and then raised by 28% (the median by which the solid metals' calculated surface energies exceed their liquids' measured surface tensions), and were 0.76 J/m² too high on average, most of all on nitrides, SiC and diamond, and their differences were worse than predicting none (1.04 against 0.54 J/m²). The dipole is unchecked. Where two metals' barriers were calculated to differ by 0.65 eV or more, the measured difference was typically a third of that, so a ranking of metals is the calculation's, and may not hold in real contacts. The 25 electron barriers that were calculated at 0.6 eV or less, with 1.5 eV or more for holes, were 0.5 eV too low on average. About a fifth of the library was added after this comparison: most of its magnets, ordered alloys and semimetals, every crystal of over 24 atoms, and those with Pr, Nd or a noble gas. Eleven electron barriers with those metals, seven of them Cr's, were then 0.77 eV off, or 0.43 without Cr on BN, which was 2.2 eV too low. Three more were stopped unfinished.", "properties": {"electron barrier": {"bar": "missed, with an error in a change of substrate of 0.63 eV, against a bar of 0.40 and 1.31 for predicting no change", "least_change_taken_as_resolved": "0.65 eV"}, "hole barrier": {"bar": "missed, with an error in a change of substrate of 0.80 eV, against a bar of 0.40 and 1.71 for predicting no change", "least_change_taken_as_resolved": "0.8 eV"}}, "failed": {"a barrier's change between two metals on one substrate": "an error of 0.44 eV, against a bar of 0.40 and 0.38 for predicting no change", "work of separation": "an error in a change of 1.04 J/m², against a bar of 0.45 and 0.54 for predicting no change"}}, "known_limit": "Against measurements of liquid metals on crystals with a gap, this method's works of separation did worse than predicting no change. They are those of ideal, clean faces, and can be many times the measured ones, above all on diamond, SiC and nitrides. Our DFT code often warns that a k-mesh, which is shifted off Γ, lacks the crystal's symmetry. For 107 bulk crystals with that warning, the HSE06 gaps were within 0.1 eV of VASP's. Its effect on the slabs is untested.", "warnings": ["Nothing tests how far the two crystals would react in time, or whether this interface could be grown. Other faces, endings or oxygen contents can give very different values."], "substrate": {"formula": "AlP", "space_group": "F-43m", "lattice_lengths_A": [5.464, 5.464, 5.464], "face": "(110)", "cells_in_the_ending": 1, "outer_planes_before_relaxing": "AlP, AlP at 1.9 Å", "on_the_relaxed_bare_face": "each element's outermost atom lies at a depth of 0.0 Å for P and 0.6 Å for Al", "hse06_gap_eV": 2.27, "r2scan_rvv10_gap_without_spin_orbit_coupling_eV": 1.86, "spin_orbit_coupling_included": false, "bare_ionisation_energy_eV": 6.29, "bare_electron_affinity_eV": 4.03}, "film": {"formula": "ScSb", "space_group": "Fm-3m", "lattice_lengths_A": [5.872, 5.872, 5.872], "face": "(100)", "cells_in_the_ending": 1, "outer_planes_before_relaxing": "ScSb, ScSb at 2.9 Å", "on_the_relaxed_bare_face": "each element's outermost atom lies at a depth of 0.0 Å for Sb and 0.3 Å for Sc", "note": "The lattice lengths are the unstrained crystal's, and the bare levels the strained film's.", "bare_work_function_eV": 4.28}, "fit": "6 cells of ScSb(100) on 5 of AlP(110), with [01-3] along [1-11], in 105.5 Å² and 148 atoms; the film is strained by +4.0% and −1.9% in the plane and −0.1% along its normal", "values": {"electron_barrier_eV": 0.61, "hole_barrier_eV": 1.65, "work_of_separation_J_per_m2": 0.64, "shortest_distance_across_A": 2.55, "interface_dipole_eV": -0.36}, "standard_errors": {}, "definitions": {"electron_barrier_eV": "The substrate's conduction edge less the Fermi level.", "hole_barrier_eV": "The Fermi level less the substrate's valence edge.", "work_of_separation_J_per_m2": "The energy to part the interface into two relaxed slabs, with the film still strained.", "shortest_distance_across_A": "The shortest distance between an atom of the substrate and one of the film.", "interface_dipole_eV": "How far joining raises the film's levels against the substrate's, from where a common vacuum level puts them."}, "search": ["the learned potential PET-MAD, with D3's dispersion, relaxed 32 placings, and has a work of separation of 0.70 J/m² for this one", "AlP ends, before relaxing and in one cell of its face, in AlP, AlP at 1.9 Å", "ScSb ends, before relaxing and in one cell of its face, in ScSb, ScSb at 2.9 Å"], "other_endings": [], "bonding": "shortest distance across 2.55 Å (Sb–P, the film's atom first); contacts within 1.17 times their covalent radii and 0.7 Å of both atoms' shortest: Sb–P 0.9 per nm² at 2.55 Å, Sc–P 3.8 per nm² at 2.62–2.84 Å, Sb–Al 2.8 per nm² at 2.73–2.89 Å, Sc–Al 3.8 per nm² at 2.96–3.28 Å", "structure": {"cell_A": [[-7.727, 5.464, 0.0], [-3.863, -10.927, 0.0], [0.0, 0.0, 43.2]], "symbols": "Al P Al P Al P Al P Al P Al P Al P Al P Al P Al P Al P Al P Al P Al P Al P Al P Al P Al P Al P Al P Al P Al P Al P Al P Al P Al P Al P Al P Al P Al P Al P Al P Al P Al P Al P Al P Al P Al P Al P Al P Al P Al P Al P Al P Al P Al P Al P Al P Al P Al P Sc Sb Sc Sb Sc Sb Sc Sb Sc Sb Sc Sb Sc Sb Sc Sb Sc Sb Sc Sb Sc Sb Sc Sb Sc Sb Sc Sb Sc Sb Sc Sb Sc Sb Sc Sb Sc Sb Sc Sb Sc Sb Sc Sb Sc Sb Sc Sb", "substrate_atoms": 100, "positions_from_the_learned_potential_A": [[-5.8, -3.14, 7.73], [-7.73, -4.24, 7.12], [-7.73, -5.46, 9.15], [-5.8, -1.36, 9.24], [-5.79, -2.75, 11.18], [-7.73, -4.12, 11.14], [-7.73, -5.46, 13.09], [-5.8, -1.37, 13.09], [-5.8, -2.73, 15.02], [-7.73, -4.1, 15.02], [-7.73, -5.46, 16.95], [-5.8, -1.37, 16.95], [-5.8, -2.73, 18.88], [-7.73, -4.1, 18.88], [-7.72, -5.44, 20.82], [-5.77, -1.39, 20.84], [-5.78, -2.73, 22.8], [-7.71, -4.1, 22.8], [-7.92, -5.55, 24.67], [-5.73, -1.14, 24.67], [-5.8, 2.33, 7.73], [-7.73, 1.22, 7.12], [-7.73, 0.0, 9.15], [-5.8, 4.1, 9.24], [-5.79, 2.72, 11.18], [-7.73, 1.34, 11.14], [-7.73, 0.0, 13.09], [-9.66, -6.83, 13.09], [-5.8, 2.73, 15.02], [-7.73, 1.37, 15.02], [-7.73, 0.0, 16.95], [-9.66, -6.83, 16.95], [-5.8, 2.73, 18.88], [-7.73, 1.37, 18.88], [-7.72, -0.08, 20.74], [-9.65, -6.8, 20.81], [-5.8, 2.74, 22.72], [-7.69, 1.38, 22.57], [-7.71, 0.2, 24.55], [-5.97, 4.04, 24.63], [-1.94, -3.14, 7.73], [-3.87, -4.24, 7.12], [-3.86, -5.46, 9.15], [-1.93, -1.36, 9.24], [-1.93, -2.75, 11.18], [-3.86, -4.12, 11.14], [-3.86, -5.46, 13.09], [-1.93, -1.37, 13.09], [-1.93, -2.73, 15.02], [-3.86, -4.1, 15.02], [-3.86, -5.46, 16.95], [-1.93, -1.37, 16.95], [-1.93, -2.73, 18.88], [-3.86, -4.1, 18.88], [-3.89, -5.5, 20.77], [-1.93, -1.32, 20.77], [-1.96, -2.87, 22.51], [-3.91, -4.14, 22.7], [-3.8, -5.6, 24.55], [-2.0, -1.83, 24.53], [-5.8, -8.6, 7.73], [-3.87, 1.22, 7.12], [-3.86, 0.0, 9.15], [-5.8, -6.83, 9.24], [-5.79, -8.21, 11.18], [-3.86, 1.34, 11.14], [-3.86, 0.0, 13.09], [-5.8, -6.83, 13.09], [-5.8, -8.2, 15.02], [-3.86, 1.37, 15.02], [-3.86, 0.0, 16.95], [-5.8, -6.83, 16.95], [-5.8, -8.2, 18.88], [-3.86, 1.37, 18.88], [-3.86, 0.03, 20.82], [-5.82, -6.83, 20.8], [-5.81, -8.1, 22.77], [-3.83, 1.41, 22.78], [-3.56, -0.14, 24.53], [-5.78, -6.85, 24.78], [-9.66, -3.14, 7.73], [-3.87, -9.7, 7.12], [-3.86, -10.92, 9.15], [-9.66, -1.36, 9.24], [-9.66, -2.75, 11.18], [-3.86, -9.59, 11.14], [0.0, 0.0, 13.09], [-9.66, -1.37, 13.09], [-9.66, -2.73, 15.02], [-3.86, -9.56, 15.02], [0.0, 0.0, 16.95], [-9.66, -1.37, 16.95], [-9.66, -2.73, 18.88], [-3.86, -9.56, 18.88], [-3.85, -10.88, 20.84], [-9.68, -1.4, 20.83], [-9.61, -2.73, 22.8], [-3.9, -9.5, 22.83], [-0.26, -0.23, 24.5], [-9.49, -1.31, 24.65], [-1.72, -0.18, 35.79], [-6.54, 4.37, 36.08], [-6.55, 4.37, 33.06], [-1.72, -0.18, 32.97], [-1.66, -0.14, 30.04], [-6.58, 4.31, 30.11], [-6.38, 4.18, 27.2], [-1.73, 0.17, 26.96], [-3.65, -5.64, 35.79], [-8.48, -1.09, 36.08], [-8.48, -1.1, 33.06], [-3.65, -5.65, 32.97], [-3.62, -5.61, 30.1], [-8.5, -1.15, 30.11], [-8.65, -1.26, 27.21], [-3.62, -5.34, 27.24], [-5.58, -2.0, 35.79], [-2.68, -2.91, 36.08], [-2.68, -2.92, 33.06], [-5.58, -2.01, 32.97], [-5.6, -1.96, 30.11], [-2.68, -2.84, 30.04], [-2.47, -2.67, 27.08], [-5.56, -2.22, 26.96], [-7.51, 1.64, 35.79], [-4.61, 0.73, 36.08], [-4.61, 0.72, 33.06], [-7.51, 1.64, 32.97], [-7.57, 1.59, 30.04], [-4.61, 0.72, 30.16], [-4.74, 0.62, 27.36], [-7.55, 1.48, 26.97], [-7.51, -7.46, 35.79], [-4.61, -8.38, 36.08], [-4.61, -8.38, 33.06], [-7.51, -7.47, 32.97], [-7.48, -7.47, 30.13], [-4.56, -8.35, 30.04], [-4.64, -8.06, 27.06], [-7.55, -7.66, 27.3], [-9.44, -3.82, 35.79], [-6.54, -4.74, 36.08], [-6.55, -4.74, 33.06], [-9.45, -3.83, 32.97], [-9.45, -3.9, 30.0], [-6.53, -4.7, 30.16], [-6.62, -4.93, 27.36], [-9.38, -4.02, 26.94]], "relaxed_positions_A": [[-5.8, -3.14, 7.73], [-7.73, -4.24, 7.12], [-7.73, -5.46, 9.15], [-5.8, -1.36, 9.24], [-5.79, -2.75, 11.18], [-7.73, -4.12, 11.14], [-7.73, -5.46, 13.09], [-5.8, -1.37, 13.09], [-5.8, -2.73, 15.02], [-7.73, -4.1, 15.02], [-7.73, -5.46, 16.95], [-5.8, -1.37, 16.95], [-5.8, -2.73, 18.88], [-7.73, -4.1, 18.88], [-7.72, -5.44, 20.84], [-5.78, -1.39, 20.85], [-5.8, -2.73, 22.81], [-7.71, -4.14, 22.84], [-7.93, -5.58, 24.73], [-5.76, -1.15, 24.65], [-5.8, 2.33, 7.73], [-7.73, 1.22, 7.12], [-7.73, 0.0, 9.15], [-5.8, 4.1, 9.24], [-5.79, 2.72, 11.18], [-7.73, 1.34, 11.14], [-7.73, 0.0, 13.09], [-9.66, -6.83, 13.09], [-5.8, 2.73, 15.02], [-7.73, 1.37, 15.02], [-7.73, 0.0, 16.95], [-9.66, -6.83, 16.95], [-5.8, 2.73, 18.88], [-7.73, 1.37, 18.88], [-7.73, -0.06, 20.77], [-9.66, -6.79, 20.8], [-5.81, 2.75, 22.71], [-7.71, 1.4, 22.59], [-7.71, 0.19, 24.56], [-5.98, 4.03, 24.64], [-1.94, -3.14, 7.73], [-3.87, -4.24, 7.12], [-3.86, -5.46, 9.15], [-1.93, -1.36, 9.24], [-1.93, -2.75, 11.18], [-3.86, -4.12, 11.14], [-3.86, -5.46, 13.09], [-1.93, -1.37, 13.09], [-1.93, -2.73, 15.02], [-3.86, -4.1, 15.02], [-3.86, -5.46, 16.95], [-1.93, -1.37, 16.95], [-1.93, -2.73, 18.88], [-3.86, -4.1, 18.88], [-3.89, -5.5, 20.8], [-1.93, -1.32, 20.77], [-1.98, -2.82, 22.57], [-3.91, -4.13, 22.72], [-3.77, -5.59, 24.55], [-2.06, -1.72, 24.57], [-5.8, -8.6, 7.73], [-3.87, 1.22, 7.12], [-3.86, 0.0, 9.15], [-5.8, -6.83, 9.24], [-5.79, -8.21, 11.18], [-3.86, 1.34, 11.14], [-3.86, 0.0, 13.09], [-5.8, -6.83, 13.09], [-5.8, -8.2, 15.02], [-3.86, 1.37, 15.02], [-3.86, 0.0, 16.95], [-5.8, -6.83, 16.95], [-5.8, -8.2, 18.88], [-3.86, 1.37, 18.88], [-3.87, 0.02, 20.83], [-5.81, -6.83, 20.8], [-5.81, -8.11, 22.79], [-3.84, 1.42, 22.75], [-3.65, -0.02, 24.61], [-5.75, -6.82, 24.79], [-9.66, -3.14, 7.73], [-3.87, -9.7, 7.12], [-3.86, -10.92, 9.15], [-9.66, -1.36, 9.24], [-9.66, -2.75, 11.18], [-3.86, -9.59, 11.14], [0.0, 0.0, 13.09], [-9.66, -1.37, 13.09], [-9.66, -2.73, 15.02], [-3.86, -9.56, 15.02], [0.0, 0.0, 16.95], [-9.66, -1.37, 16.95], [-9.66, -2.73, 18.88], [-3.86, -9.56, 18.88], [-3.86, -10.88, 20.86], [-9.68, -1.41, 20.84], [-9.61, -2.75, 22.81], [-3.9, -9.51, 22.85], [-0.25, -0.22, 24.58], [-9.49, -1.32, 24.66], [-1.71, -0.17, 35.81], [-6.53, 4.38, 36.1], [-6.53, 4.38, 33.08], [-1.71, -0.17, 32.99], [-1.65, -0.13, 30.07], [-6.56, 4.31, 30.14], [-6.37, 4.19, 27.23], [-1.55, 0.09, 27.14], [-3.64, -5.63, 35.81], [-8.46, -1.08, 36.1], [-8.47, -1.08, 33.08], [-3.64, -5.64, 32.99], [-3.62, -5.6, 30.12], [-8.49, -1.14, 30.13], [-8.66, -1.25, 27.24], [-3.6, -5.37, 27.26], [-5.57, -1.99, 35.81], [-2.67, -2.9, 36.1], [-2.67, -2.91, 33.08], [-5.57, -1.99, 32.99], [-5.59, -1.98, 30.13], [-2.67, -2.84, 30.07], [-2.48, -2.69, 27.09], [-5.59, -2.24, 26.95], [-7.5, 1.65, 35.81], [-4.6, 0.74, 36.1], [-4.6, 0.74, 33.08], [-7.5, 1.65, 32.99], [-7.55, 1.6, 30.06], [-4.61, 0.7, 30.17], [-4.67, 0.56, 27.33], [-7.53, 1.48, 26.99], [-7.5, -7.45, 35.81], [-4.6, -8.37, 36.1], [-4.6, -8.37, 33.08], [-7.5, -7.46, 32.99], [-7.5, -7.49, 30.16], [-4.57, -8.32, 30.08], [-4.66, -8.1, 27.09], [-7.55, -7.7, 27.33], [-9.43, -3.81, 35.81], [-6.53, -4.72, 36.1], [-6.53, -4.73, 33.08], [-9.43, -3.82, 32.99], [-9.44, -3.89, 30.04], [-6.54, -4.72, 30.17], [-6.6, -4.98, 27.35], [-9.36, -4.0, 27.0]], "largest_force_eV_per_A": 0.068}, "run_times": ["structure search with the learned potential PET-MAD and D3 (148 atoms): 197 s on 16 vCPUs (AMD EPYC).", "r²SCAN+rVV10 potentials and edges of a bulk crystal in our DFT code (2 atoms): 12 s on 16 vCPUs (AMD EPYC).", "HSE06 band edges of a bulk crystal in our DFT code (2 atoms): 4 s on 16 vCPUs (AMD EPYC).", "r²SCAN+rVV10 relaxation of a slab in our DFT code, 3 runs (48 to 148 atoms): 26 to 275 s each on 16 vCPUs (AMD EPYC).", "r²SCAN+rVV10 single point of a slab in our DFT code, 3 runs (48 to 148 atoms): 43 to 242 s each on 16 vCPUs (AMD EPYC, Intel Xeon)."]}